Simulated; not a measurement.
{"series": "Adsorption of MoO2Cl2 on hydroxylated (0001) faces of semiconductors", "what_changes": "the compound", "about": "These values are gathered from the members' own records, and the series may have further members that aren't given here. A pair of members is compared in the methods that have both. The methods disagree on it if two put it in opposite orders, each by more than any stated margin, and it's otherwise too close to tell if one is within that margin. Signs are counted likewise. A percentage is null where the mean size is within the margin. Agreement between methods doesn't show that they're right.", "quantities": [{"quantity": "adsorption energy, in eV", "methods_and_checks": ["Plane-wave PAW DFT, with one adsorbate in a periodic slab's cell. A learned potential proposed the poses, r²SCAN+rVV10 relaxed the best, and the other functionals took its lowest structure, which they relaxed again on metals and left as it was elsewhere, so another form may be lower in them. Each value is for the lowest structure found in which the adsorbate stays whole, counted from the clean slab and the free adsorbate, and is negative for binding. A member that reacted in every start, or in effect in its lowest structure, is missing. Reactions weren't searched for and no barrier was calculated, so a member with no remark on a lower product may be only metastable too. Members can also differ in their cell, as each one's coverage shows, and unlike surfaces in their slab's thickness and in how fully they're ended."], "members": [{"member": "4H-SiC(0001), with one OH on each top Si atom", "note": "1.0 per nm²; hydrogen-bonded; its class is unchecked against measurements", "r²SCAN+rVV10": -0.45, "rev-vdW-DF2": -0.34, "RPBE-D3": -0.39, "HSE06-D3": -0.52, "ωB97M-V": -0.45}, {"member": "AlN(0001), with OH on three in four of the top Al atoms and H₂O on the rest", "note": "1.0 per nm²; Mo bonded to the surface's O at 2.17 Å, hydrogen-bonded; counted from a metastable form of the clean slab; its class is unchecked against measurements", "r²SCAN+rVV10": -0.95, "rev-vdW-DF2": -0.78, "RPBE-D3": -0.56, "HSE06-D3": -1.08, "ωB97M-V": -0.78}, {"member": "GaN(0001), with OH on three in four of the top Ga atoms and H₂O on the rest", "note": "1.0 per nm²; Mo bonded to the surface's O at 1.80 Å, hydrogen-bonded, with 1 Ga–O and 4 O–H bonds of the slab opened; counted from a metastable form of the clean slab; its class is unchecked against measurements", "r²SCAN+rVV10": -1.64, "rev-vdW-DF2": -1.15, "RPBE-D3": -0.86, "HSE06-D3": -1.64, "ωB97M-V": -1.47}, {"member": "hydroxylated wurtzite ZnO(0001), with 5.6 bridging OH per nm²", "note": "0.9 per nm²; Mo bonded to the surface's O at 1.78 Å, with 1 Mo–Cl bond much stretched, with 7 Zn–O and 1 O–H bonds of the slab opened; its class is unchecked against measurements; its own record has a doubt", "r²SCAN+rVV10": -3.69, "rev-vdW-DF2": -3.2, "RPBE-D3": -3.52, "HSE06-D3": -3.92, "ωB97M-V": -3.56}], "agreement": {"margin": 0.05, "all methods": {"on_each_member's_sign": {"agree": 4, "disagree": 0}, "on_each_pair's_order": {"agree": 6, "disagree": 0}}, "rev-vdW-DF2 against r²SCAN+rVV10": {"on_each_member's_sign": {"agree": 4, "disagree": 0}, "on_each_pair's_order": {"agree": 6, "disagree": 0}, "mean_difference": 0.315, "mean_absolute_difference_as_percent_of_the_mean_size": 18.7, "mean_absolute_difference_in_changes_between_members_as_percent_of_their_mean_size": 14.0}, "RPBE-D3 against r²SCAN+rVV10": {"on_each_member's_sign": {"agree": 4, "disagree": 0}, "on_each_pair's_order": {"agree": 6, "disagree": 0}, "mean_difference": 0.35, "mean_absolute_difference_as_percent_of_the_mean_size": 20.8, "mean_absolute_difference_in_changes_between_members_as_percent_of_their_mean_size": 22.9}, "HSE06-D3 against r²SCAN+rVV10": {"on_each_member's_sign": {"agree": 4, "disagree": 0}, "on_each_pair's_order": {"agree": 6, "disagree": 0}, "mean_difference": -0.108, "mean_absolute_difference_as_percent_of_the_mean_size": 6.4, "mean_absolute_difference_in_changes_between_members_as_percent_of_their_mean_size": 7.2}, "ωB97M-V against r²SCAN+rVV10": {"on_each_member's_sign": {"agree": 4, "disagree": 0}, "on_each_pair's_order": {"agree": 6, "disagree": 0}, "mean_difference": 0.117, "mean_absolute_difference_as_percent_of_the_mean_size": 7.0, "mean_absolute_difference_in_changes_between_members_as_percent_of_their_mean_size": 5.3}}}]}